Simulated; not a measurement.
{"formula": "Y3WO6(BO3)", "space_group": "P6_3", "property": "Raman spectrum", "method": {"name": "harmonic modes at Γ, from force constants, Born charges and Raman tensors by perturbation theory in r²SCAN, with Placzek's formula for a powder's areas at 532 nm and 300 K, off resonance", "program": "The DFT code, with our own scripts for the modes, their symmetries and their areas", "known_error": "In our tests on 40 insulators, half of 110 measured Raman lines were met within 1.4%, and nine in ten within 7%; the line of largest area was the one that is measured strongest in 8 of 10 crystals (whose spectra we took from memory), and no efficiency was set against a measured one."}, "notes": ["Strongest means of largest area. Widths aren't calculated, and a narrow line may stand taller.", "Only a few kinds of bond are examined in naming a mode's motion, so it may also stretch others.", "Stability away from Γ wasn't calculated.", "The values leave out spin–orbit coupling.", "The remaining notes are on the crystal's structure and ground state.", "In a wide-gap oxide of Ti, V, Nb, Ta, Mo or W, the gap in r²SCAN is typically 0 to 15% below the measured edge of absorption, by our tests."], "values": {"lines_allowed_by_symmetry": 40, "strongest_line_cm-1": 837, "strongest_line_percent_of_area": 23, "strongest_line_efficiency_1e-9_per_cm_per_sr": 110, "total_efficiency_1e-9_per_cm_per_sr": 480, "lines": [{"frequency_cm-1": 110, "symmetry": "E2", "area_percent_of_strongest": 15, "kinetic_energy_and_motion": "W 51%, Y 42%"}, {"frequency_cm-1": 111, "symmetry": "A", "area_percent_of_strongest": 25, "kinetic_energy_and_motion": "Y 50%, O 46%"}, {"frequency_cm-1": 119, "symmetry": "E1", "area_percent_of_strongest": 2, "kinetic_energy_and_motion": "Y 62%, O 33%"}, {"frequency_cm-1": 132, "symmetry": "A", "area_percent_of_strongest": 11, "kinetic_energy_and_motion": "O 52%, Y 40%"}, {"frequency_cm-1": 140, "symmetry": "E2", "area_percent_of_strongest": 17, "kinetic_energy_and_motion": "Y 76%, O 18%"}, {"frequency_cm-1": 157, "symmetry": "E1", "area_percent_of_strongest": "<1", "kinetic_energy_and_motion": "Y 89%"}, {"frequency_cm-1": 165, "symmetry": "A", "area_percent_of_strongest": "<1", "kinetic_energy_and_motion": "O 53%, Y 37%"}, {"frequency_cm-1": 168, "symmetry": "E2", "area_percent_of_strongest": 5, "kinetic_energy_and_motion": "Y 71%, O 21%"}, {"frequency_cm-1": 175, "symmetry": "E1", "area_percent_of_strongest": 8, "kinetic_energy_and_motion": "Y 44%, O 31%, W 24%"}, {"frequency_cm-1": 207, "symmetry": "E2", "area_percent_of_strongest": 1, "kinetic_energy_and_motion": "Y 56%, O 37%"}, {"frequency_cm-1": 216, "symmetry": "A", "area_percent_of_strongest": "<1", "kinetic_energy_and_motion": "Y 47%, O 28%, W 25%"}, {"frequency_cm-1": 221, "symmetry": "E2", "area_percent_of_strongest": "<1", "kinetic_energy_and_motion": "O 56%, Y 28%"}, {"frequency_cm-1": 221, "symmetry": "E1", "area_percent_of_strongest": "<1", "kinetic_energy_and_motion": "O 64%, Y 25%"}, {"frequency_cm-1": 254, "symmetry": "A", "area_percent_of_strongest": 1, "kinetic_energy_and_motion": "O 53%, Y 35%"}, {"frequency_cm-1": 256, "symmetry": "E2", "area_percent_of_strongest": 1, "kinetic_energy_and_motion": "O 76%"}, {"frequency_cm-1": 265, "symmetry": "E1", "area_percent_of_strongest": 3, "kinetic_energy_and_motion": "O 71%, W 15%"}, {"frequency_cm-1": 278, "symmetry": "A", "area_percent_of_strongest": 5, "kinetic_energy_and_motion": "O 60%, Y 30%"}, {"frequency_cm-1": 296, "symmetry": "E2", "area_percent_of_strongest": 1, "kinetic_energy_and_motion": "O 89%"}, {"frequency_cm-1": 303, "symmetry": "E1", "area_percent_of_strongest": 19, "kinetic_energy_and_motion": "O 90%"}, {"frequency_cm-1": 308, "symmetry": "A", "area_percent_of_strongest": 2, "kinetic_energy_and_motion": "O 83%"}, {"frequency_cm-1": 325, "symmetry": "E1", "area_percent_of_strongest": 24, "kinetic_energy_and_motion": "O 86%"}, {"frequency_cm-1": 378, "symmetry": "E2", "area_percent_of_strongest": 22, "kinetic_energy_and_motion": "O 97%; turns BO₃ groups"}, {"frequency_cm-1": 395, "symmetry": "A", "area_percent_of_strongest": 11, "kinetic_energy_and_motion": "O 84%"}, {"frequency_cm-1": 402, "symmetry": "E1", "area_percent_of_strongest": 5, "kinetic_energy_and_motion": "O 89%"}, {"frequency_cm-1": 442, "symmetry": "E2", "area_percent_of_strongest": 6, "kinetic_energy_and_motion": "O 94%"}, {"frequency_cm-1": 498, "symmetry": "E1", "area_percent_of_strongest": 11, "kinetic_energy_and_motion": "O 96%"}, {"frequency_cm-1": 504, "symmetry": "E2", "area_percent_of_strongest": 19, "kinetic_energy_and_motion": "O 95%"}, {"frequency_cm-1": 546, "symmetry": "A", "area_percent_of_strongest": 31, "kinetic_energy_and_motion": "O 99%"}, {"frequency_cm-1": 563, "symmetry": "E2", "area_percent_of_strongest": 22, "kinetic_energy_and_motion": "O 98%"}, {"frequency_cm-1": 568, "symmetry": "E1", "area_percent_of_strongest": 17, "kinetic_energy_and_motion": "O 99%"}, {"frequency_cm-1": 573, "symmetry": "A", "area_percent_of_strongest": 7, "kinetic_energy_and_motion": "O 98%; stretches W–O"}, {"frequency_cm-1": 600, "symmetry": "E2", "area_percent_of_strongest": 8, "kinetic_energy_and_motion": "O 92%; bends BO₃ groups"}, {"frequency_cm-1": 616, "symmetry": "E1", "area_percent_of_strongest": 3, "kinetic_energy_and_motion": "O 91%; bends BO₃ groups"}, {"frequency_cm-1": 674, "symmetry": "A", "area_percent_of_strongest": 1, "kinetic_energy_and_motion": "B 78%, O 22%; bends BO₃ groups"}, {"frequency_cm-1": 695, "symmetry": "E2", "area_percent_of_strongest": 1, "kinetic_energy_and_motion": "O 93%; stretches W–O"}, {"frequency_cm-1": 703, "symmetry": "E1", "area_percent_of_strongest": 10, "kinetic_energy_and_motion": "O 95%; stretches W–O"}, {"frequency_cm-1": 837, "symmetry": "A", "area_percent_of_strongest": 100, "kinetic_energy_and_motion": "O 99%; stretches W–O"}, {"frequency_cm-1": 963, "symmetry": "A", "area_percent_of_strongest": 7, "kinetic_energy_and_motion": "O 100%; stretches B–O symmetrically"}, {"frequency_cm-1": 1289, "symmetry": "E2", "area_percent_of_strongest": "<1", "kinetic_energy_and_motion": "B 72%, O 28%; stretches B–O antisymmetrically"}, {"frequency_cm-1": 1344, "symmetry": "E1", "area_percent_of_strongest": 13, "kinetic_energy_and_motion": "B 74%, O 26%; stretches B–O antisymmetrically"}], "optical_modes_by_where_symmetry_allows_them": {"Raman": "14E2", "Raman and infrared": "13A + 13E1", "neither Raman nor infrared": "14B"}, "mean_electronic_permittivity": 4.09}, "structure": {"cell": {"a": 8.467, "c": 5.341}, "sites": [["Y", "6c", 0.0822, 0.3579, 0], ["W", "2b", "1/3", "2/3", 0.4587], ["B", "2a", 0, 0, 0.3329], ["O", "6c", 0.0556, 0.1819, 0.3424], ["O", "6c", 0.1331, 0.6175, 0.2252], ["O", "6c", 0.1982, 0.733, 0.6668]], "relaxed_in": "r²SCAN", "starting_structure": "a guess, made by putting other elements into another crystal's structure, and relaxing or resizing it with learned potentials"}, "ground_state": {"method": "r²SCAN", "program": "dft", "energy_above_hull_meV_per_atom": 9, "magnetic_order": "none"}, "notes_on_the_results": {"notes": ["In the vibration at 837 cm⁻¹, with the largest move of an atom taken as 0.1 Å, the first-order changes of length include +0.05 to +0.10 Å for W–O (1.87 to 1.97 Å long, and changing most at 1.87) and −0.07 to +0.01 Å for Y–O (2.24 to 2.63 Å long, and changing most at 2.24).", "For the three strongest lines, the sites with at least 15% of the kinetic energy are: O3 (79%) and O2 (20%) in the A line at 837 cm⁻¹; O2 (54%) and O3 (44%) in the A line at 546 cm⁻¹; Y (50%), O1 (27%) and O3 (19%) in the A line at 111 cm⁻¹. An element's sites are numbered in the structure's order.", "Polar modes are given at their transverse frequencies, with only the Raman area that is scattered within about 15 cm⁻¹ of those. Their longitudinal and oblique waves scatter at other frequencies, up to 1382 cm⁻¹, and are left out of the lines, the total and the shares."]}, "run_times": {"this_property": ["r²SCAN DFPT Γ-point phonons, permittivity and Born charges with their ground state (28 atoms, 45 k-points, further k-points of its own for the field's response): 89 s on 16 vCPUs (AMD EPYC).", "r²SCAN DFPT Raman tensors and χ⁽²⁾ with their ground state (28 atoms, 12 k-points, 36-point k-mesh for the density and further k-points of its own for the field's response): 79 s on 16 vCPUs (AMD EPYC).", "Together these used 45 vCPU-minutes."]}}